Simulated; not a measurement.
{"series": "Guests in NbAl₃, on the Nb site", "what_changes": "the guest", "about": "These values are gathered from the members' own records, and the series may have further members that aren't given here. A pair of members is compared in the methods that have both. The methods disagree on it if two put it in opposite orders, each by more than any stated margin, and it's otherwise too close to tell if one is within that margin. Signs are counted likewise. A percentage is null where the mean size is within the margin. Agreement between methods doesn't show that they're right.", "quantities": [{"quantity": "the solution energy from the guest's element, with the replaced atom going to its own pure element, in eV", "methods_and_checks": ["Calculated in the DFT code at 0 K, at r²SCAN's structures, which began from a learned potential's search. The other methods are single points. These solution energies haven't been checked against measurements."], "members": [{"member": "Be", "r²SCAN": 3.92, "PBEsol": 3.57, "RPBE": 3.49, "optB86b-vdW": 3.55}, {"member": "Na", "r²SCAN": 3.38, "PBEsol": 3.1, "RPBE": 3.13, "optB86b-vdW": 2.99}, {"member": "Mg", "r²SCAN": 2.88, "PBEsol": 2.61, "RPBE": 2.56, "optB86b-vdW": 2.56}, {"member": "Si", "r²SCAN": 4.51, "PBEsol": 3.75, "RPBE": 3.76, "optB86b-vdW": 3.82}, {"member": "K", "r²SCAN": 5.86, "PBEsol": 5.15, "RPBE": 5.47, "optB86b-vdW": 5.0}, {"member": "Ca", "r²SCAN": 2.82, "PBEsol": 2.31, "RPBE": 2.5, "optB86b-vdW": 2.2}, {"member": "Sc", "r²SCAN": 0.73, "PBEsol": 0.44, "RPBE": 0.54, "optB86b-vdW": 0.4}, {"member": "Ti", "r²SCAN": 0.27, "PBEsol": 0.14, "RPBE": 0.17, "optB86b-vdW": 0.12}, {"member": "V", "r²SCAN": 0.71, "PBEsol": 0.7, "RPBE": 0.64, "optB86b-vdW": 0.67}, {"member": "Mn", "r²SCAN": 1.34, "PBEsol": 1.3, "RPBE": 1.12, "optB86b-vdW": 1.24}, {"member": "Fe", "r²SCAN": 1.68, "PBEsol": 1.46, "RPBE": 1.35, "optB86b-vdW": 1.43}, {"member": "Co", "r²SCAN": 1.97, "PBEsol": 1.55, "RPBE": 1.51, "optB86b-vdW": 1.53}, {"member": "Ni", "r²SCAN": 1.65, "PBEsol": 1.34, "RPBE": 1.26, "optB86b-vdW": 1.31}, {"member": "Cu", "r²SCAN": 2.55, "PBEsol": 2.24, "RPBE": 2.15, "optB86b-vdW": 2.23}, {"member": "Zn", "r²SCAN": 3.25, "PBEsol": 2.88, "RPBE": 2.82, "optB86b-vdW": 2.87}, {"member": "Ga", "r²SCAN": 3.8, "PBEsol": 3.25, "RPBE": 3.23, "optB86b-vdW": 3.27}, {"member": "Ge", "r²SCAN": 4.49, "PBEsol": 3.72, "RPBE": 3.76, "optB86b-vdW": 3.75}, {"member": "Y", "r²SCAN": 1.54, "PBEsol": 1.12, "RPBE": 1.23, "optB86b-vdW": 1.08}, {"member": "Zr", "r²SCAN": 0.15, "PBEsol": -0.04, "RPBE": 0.02, "optB86b-vdW": -0.04}, {"member": "Mo", "r²SCAN": 0.43, "PBEsol": 0.47, "RPBE": 0.46, "optB86b-vdW": 0.45}, {"member": "Ru", "r²SCAN": 0.67, "PBEsol": 0.64, "RPBE": 0.55, "optB86b-vdW": 0.62}, {"member": "Rh", "r²SCAN": 0.26, "PBEsol": 0.14, "RPBE": 0.08, "optB86b-vdW": 0.14}, {"member": "Pd", "r²SCAN": 0.8, "PBEsol": 0.49, "RPBE": 0.51, "optB86b-vdW": 0.54}, {"member": "Ag", "r²SCAN": 2.78, "PBEsol": 2.31, "RPBE": 2.38, "optB86b-vdW": 2.38}, {"member": "Cd", "r²SCAN": 3.75, "PBEsol": 3.29, "RPBE": 3.37, "optB86b-vdW": 3.34}, {"member": "In", "r²SCAN": 4.38, "PBEsol": 3.93, "RPBE": 4.01, "optB86b-vdW": 4.0}, {"member": "Sn", "r²SCAN": 5.02, "PBEsol": 4.41, "RPBE": 4.4, "optB86b-vdW": 4.46}, {"member": "Sb", "r²SCAN": 5.61, "PBEsol": 4.83, "RPBE": 4.85, "optB86b-vdW": 4.89}, {"member": "La", "r²SCAN": 3.27, "PBEsol": 2.69, "RPBE": 2.7, "optB86b-vdW": 2.68}, {"member": "Hf", "r²SCAN": 0.43, "PBEsol": 0.27, "RPBE": 0.35, "optB86b-vdW": 0.27}, {"member": "Ta", "r²SCAN": 0.43, "PBEsol": 0.41, "RPBE": 0.42, "optB86b-vdW": 0.41}, {"member": "W", "r²SCAN": 1.07, "PBEsol": 1.06, "RPBE": 1.08, "optB86b-vdW": 1.04}, {"member": "Re", "r²SCAN": 1.21, "PBEsol": 1.26, "RPBE": 1.24, "optB86b-vdW": 1.23}, {"member": "Os", "r²SCAN": 1.36, "PBEsol": 1.4, "RPBE": 1.32, "optB86b-vdW": 1.34}, {"member": "Ir", "r²SCAN": 0.62, "PBEsol": 0.54, "RPBE": 0.45, "optB86b-vdW": 0.5}, {"member": "Pt", "r²SCAN": 0.54, "PBEsol": 0.33, "RPBE": 0.31, "optB86b-vdW": 0.35}, {"member": "Au", "r²SCAN": 2.22, "PBEsol": 1.77, "RPBE": 1.83, "optB86b-vdW": 1.83}, {"member": "Bi", "r²SCAN": 6.29, "PBEsol": 5.47, "RPBE": 5.52, "optB86b-vdW": 5.54}], "agreement": {"margin": 0.05, "all methods": {"on_each_member's_sign": {"agree": 37, "disagree": 0, "too_close_to_tell": 1}, "on_each_pair's_order": {"agree": 660, "disagree": 14, "too_close_to_tell": 29}}, "PBEsol against r²SCAN": {"on_each_member's_sign": {"agree": 37, "disagree": 0, "too_close_to_tell": 1}, "on_each_pair's_order": {"agree": 671, "disagree": 12, "too_close_to_tell": 20}, "mean_difference": -0.325, "mean_absolute_difference_as_percent_of_the_mean_size": 14.2, "mean_absolute_difference_in_changes_between_members_as_percent_of_their_mean_size": 14.5}, "RPBE against r²SCAN": {"on_each_member's_sign": {"agree": 37, "disagree": 0, "too_close_to_tell": 1}, "on_each_pair's_order": {"agree": 669, "disagree": 8, "too_close_to_tell": 26}, "mean_difference": -0.318, "mean_absolute_difference_as_percent_of_the_mean_size": 13.8, "mean_absolute_difference_in_changes_between_members_as_percent_of_their_mean_size": 12.8}, "optB86b-vdW against r²SCAN": {"on_each_member's_sign": {"agree": 37, "disagree": 0, "too_close_to_tell": 1}, "on_each_pair's_order": {"agree": 670, "disagree": 11, "too_close_to_tell": 22}, "mean_difference": -0.333, "mean_absolute_difference_as_percent_of_the_mean_size": 14.4, "mean_absolute_difference_in_changes_between_members_as_percent_of_their_mean_size": 13.7}}}]}